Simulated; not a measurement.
{"subject": "Diffusion of Si along the coincidence interface of Mo(110) with Ta-terminated WC-type TaN(0001)", "series": ["Solutes and the host's own atoms diffusing along the coincidence interface of Mo(110) with Ta-terminated WC-type TaN(0001), in which the moving element changes", "Diffusion of Si along interfaces of Mo (bcc), in which the liner or cap changes"], "method": "Plane-wave PAW r²SCAN, at a cutoff of 510 eV, with no spin–orbit coupling, zero-point energy, tunnelling or entropy. The periodic cell has 188 sites and one defect, 7.7 Å from its images. Its size is fixed, as are the atoms at its second interface, 13.5 Å away through the Mo and 11.1 Å on the other side. The perfect crystal's cell has 128 sites, and meshes that are about as dense. A learned potential proposed the defect's forms and the hops between them, some of several atoms at once, from 4.5 Å into the Mo, where heights are negative, to 1.0 Å beyond the interface. The guest wasn't tried on the sites of the TaN or inside that, where it may lie lower. An optimiser of ours then relaxed on r²SCAN's forces the forms that might be lowest, and the forms and saddles of the lowest routes, aiming at 0.03 eV/Å, on 3 k-points and with a Gaussian smearing of 0.25 eV. Those runs had no spin. It passed by those of the host's hops that the potential, corrected by the case's DFT results, put about 0.3 eV or more under their route's top. For some lesser hop it found only a path that stays under the route's top, and no saddle. Hops in which atoms pass from site to site in a ring round the cell were left out. Each relaxed hop was traced from end to end, in steps that move no atom by more than about 1 Å, so a short one may have no points but its ends and its top. No frequencies were calculated. Each energy is a single point on 23 k-points, with a search for lower electronic states, extrapolated from a smearing of 0.15 eV. There the program solves a few k-points and interpolates to the rest, and the search's trials take a coarser mesh. The other methods are such single points on r²SCAN's deciding structures, on 23 k-points, scaled to their own volume of Mo: PBEsol (480 eV, lengths × 0.9932) and RPBE (480 eV, lengths × 1.008). Lengths, charges and moments are r²SCAN's. A route is a chain of hops that carries Si on without end, at least partly along the named direction, and its migration barrier is its highest point over that defect's lowest form. A guest and its vacancy or extra atom travel together, within about half the cell's width, so routes on which they part are left out. Each activation energy counts from the lowest state in its own cell, so where the interface binds the mover it can have a higher one than the crystal and still carry more. An activation energy adds the cost of forming that defect from the lowest state of Si in the same cell, with the host's atoms taken from or given to the perfect crystal.", "known_errors": "In random cases without a gap, a second search, twice as hard and on another potential, changed the easiest direction's value by 0.03 eV on average (2% of the mean value), and by over 0.1 eV in 4 of 32, and the other direction's by 0.02 eV on average (1% of the mean value), and by over 0.1 eV in 3 of 32. In tests, mostly of metals' grain boundaries, a new search in a cell of about twice the area changed the easiest direction's value by 0.15 eV on average (8% of the mean value), and by over 0.1 eV in 7 of 12, and the other direction's by 0.13 eV on average (6% of the mean value), and by over 0.1 eV in 3 of 11. One ordered boundary or interface at 0 K isn't a real one, which is more disordered and has many routes.", "lab_check": "This sort missed its lab check, of activation energies along wires' interfaces. Differences between liners or caps were off by 0.39 eV, or 128% of their measured size. Real liners and caps are often amorphous, and ours are crystals.", "clean_interface": {"method": "r²SCAN", "surface_cells_of_wire_and_partner": [15, 14], "angle_between_their_shortest_lattice_vectors_deg": 0.4, "wire_strain_percent": 0, "partner_principal_strains_percent": [1.4, -0.7], "wire_thickness_A": 13.5, "partner_thickness_A": 11.0, "wire_atoms_in_a_full_layer": 15, "wire_atoms_added_at_the_interface": 0, "wires_outer_layers": [{"atoms": 15, "spacing_from_the_partners_first_layer_A": 2.37}], "pairs_across_the_interface": {"Mo-N": {"shortest_A": 3.87}, "Mo-Ta": {"shortest_A": 2.72, "within_3.89_A": {"pairs_per_nm2": 53.2, "mean_A": 3.09}}}, "work_of_separation_J_m2": 5.8, "work_of_parting_one_layer_within_the_wire_J_m2": 6.04, "found_by": "learned potentials' searches over translations and the number of the wire's atoms, with the lowest forms relaxed in r²SCAN. The orientation and termination were chosen, and the interface was kept sharp."}, "doubts": ["Some of these results are doubtful; see the notes after them."], "in_the_perfect_crystal": [{"defect": "Si on a site", "searched": {"PET-MAD": {"starts": 5, "forms": 1}, "r²SCAN": {"forms": 1}}, "forms": [{"form": "A", "Si": {"neighbours_A": {"Mo": [2.73, 2.74, 2.74, 2.74, 2.74, 2.74, 2.74, 2.74, 3.11, 3.11, 3.11, 3.11, 3.11, 3.11]}, "next_atom_beyond_those_A": 4.46, "Voronoi_volume_A3": 15.6, "from_the_nearest_Mo_site_A": 0.0, "Bader_charge_e": -0.56}, "over_the_lowest_form_eV": {"r²SCAN": 0.0}}], "lowest_form_over_the_lowest_state_of_Si_here_eV": {"r²SCAN": 0.0, "PBEsol": 0.0, "RPBE": 0.0}}, {"defect": "Si in place of Mo, with one Mo vacancy", "searched": {"PET-MAD": {"starts": 25, "forms": 6, "paths": 15}, "r²SCAN": {"forms": 2, "paths": 2}}, "forms": [{"form": "A", "Si": {"neighbours_A": {"Mo": [2.7, 2.7, 2.7, 2.76, 2.76, 2.76, 2.83, 3.02, 3.02, 3.02, 3.18, 3.18, 3.18]}, "next_atom_beyond_those_A": 4.35, "Voronoi_volume_A3": 17.2, "from_the_nearest_Mo_site_A": 0.11, "Bader_charge_e": -0.55}, "emptiest_Mo_site_before_it_was_emptied": {"neighbours_A": {"Mo": [2.73, 2.73, 2.73, 2.73, 2.73, 2.73, 2.73, 2.73, 3.15, 3.15, 3.15, 3.15, 3.15, 3.15]}, "next_atom_beyond_those_A": 4.46, "Voronoi_volume_A3": 15.6}, "nearest_atom_to_that_site_now_A": 2.62, "Si_to_that_A": 2.62, "over_the_lowest_form_eV": {"r²SCAN": 0.0}}, {"form": "B", "Si": {"neighbours_A": {"Mo": [2.72, 2.72, 2.72, 2.72, 2.74, 2.74, 2.74, 2.74, 3.1, 3.1, 3.1, 3.1, 3.13]}, "next_atom_beyond_those_A": 4.42, "Voronoi_volume_A3": 15.8, "from_the_nearest_Mo_site_A": 0.01, "Bader_charge_e": -0.62}, "emptiest_Mo_site_before_it_was_emptied": {"neighbours_A": {"Mo": [2.73, 2.73, 2.73, 2.73, 2.73, 2.73, 2.73, 2.73, 3.15, 3.15, 3.15, 3.15, 3.15, 3.15]}, "next_atom_beyond_those_A": 4.46, "Voronoi_volume_A3": 15.6}, "nearest_atom_to_that_site_now_A": 2.71, "Si_to_that_A": 3.14, "over_the_lowest_form_eV": {"r²SCAN": 0.19}}], "lowest_form_over_the_lowest_state_of_Si_here_eV": {"r²SCAN": 2.87, "PBEsol": 2.83, "RPBE": 2.6}, "main_hops": [{"hop": 1, "between_forms": ["A", "A"], "atoms_that_move_A": [["Si", 2.51]], "Si_at_the_top": {"neighbours_A": {"Mo": [2.61, 2.61, 2.61, 2.61, 2.61, 2.61]}, "next_atom_beyond_those_A": 3.41, "Voronoi_volume_A3": 18.9, "Bader_charge_e": -0.37}, "top_over_its_two_ends_eV": {"r²SCAN": [0.58, 0.58]}, "top_over_the_lowest_form_eV": {"r²SCAN": 0.58}}, {"hop": 2, "between_forms": ["A", "B"], "atoms_that_move_A": [["Mo", 2.66]], "Mo_at_the_top": {"neighbours_A": {"Mo": [2.62, 2.62, 2.69, 2.72, 2.72], "Si": [2.66]}, "next_atom_beyond_those_A": 3.2, "Voronoi_volume_A3": 19.2, "Bader_charge_e": 0.17}, "top_over_its_two_ends_eV": {"r²SCAN": [1.37, 1.17]}, "top_over_the_lowest_form_eV": {"r²SCAN": 1.37}}], "lowest_route_in_any_direction": {"hops_in_a_repeat": 5, "repeat_A": 2.74, "highest_hop": 2, "migration_barrier_eV": {"r²SCAN": 1.37, "PBEsol": 1.24, "RPBE": 1.19}}}, {"defect": "Si as an interstitial, or on a site beside an interstitial Mo atom", "not_calculated": "The learned potential put this defect's forms, and any routes that it found, over 1 eV above another's."}], "at_the_interface": [{"defect": "Si on a site", "searched": {"PET-MAD": {"starts": 46, "forms": 30}, "r²SCAN": {"forms": 6}}, "forms": [{"form": "A", "Si": {"height_A": -1.22, "neighbours_A": {"Mo": [2.65, 2.66, 2.67, 2.68, 2.8, 2.8, 3.06, 3.09, 3.1, 3.3], "Ta": [2.75, 2.99, 3.06]}, "next_atom_beyond_those_A": 3.99, "Voronoi_volume_A3": 16.0, "from_the_nearest_Mo_site_A": 0.1, "Bader_charge_e": -0.66}, "over_the_lowest_form_eV": {"r²SCAN": 0.0}}, {"form": "B", "Si": {"height_A": -1.23, "neighbours_A": {"Mo": [2.65, 2.66, 2.68, 2.68, 2.79, 2.81, 3.05, 3.07, 3.11, 3.29], "Ta": [2.75, 3.01, 3.04]}, "next_atom_beyond_those_A": 4.07, "Voronoi_volume_A3": 15.9, "from_the_nearest_Mo_site_A": 0.1, "Bader_charge_e": -0.66}, "over_the_lowest_form_eV": {"r²SCAN": 0.03}}, {"form": "C", "Si": {"height_A": -1.22, "neighbours_A": {"Mo": [2.65, 2.66, 2.68, 2.69, 2.79, 2.8, 3.08, 3.09, 3.11, 3.29], "Ta": [2.75, 2.95, 3.12]}, "next_atom_beyond_those_A": 3.9, "Voronoi_volume_A3": 16.0, "from_the_nearest_Mo_site_A": 0.19, "Bader_charge_e": -0.66}, "over_the_lowest_form_eV": {"r²SCAN": 0.07}}], "lowest_form_over_the_lowest_state_of_Si_here_eV": {"r²SCAN": 0.0, "PBEsol": 0.0, "RPBE": 0.0}}, {"defect": "Si in place of Mo, with one Mo vacancy", "searched": {"PET-MAD": {"starts": 332, "forms": 303, "paths": 668}, "r²SCAN": {"forms": 51, "paths": 37, "further_tops_looked_at": 19}}, "forms": [{"form": "A", "Si": {"height_A": -1.18, "neighbours_A": {"Mo": [2.64, 2.73, 2.74, 2.77, 2.8, 2.96, 3.12, 3.22, 3.3], "Ta": [2.7, 2.87, 3.18]}, "next_atom_beyond_those_A": 3.73, "Voronoi_volume_A3": 17.9, "from_the_nearest_Mo_site_A": 0.17, "Bader_charge_e": -0.65}, "emptiest_Mo_site_before_it_was_emptied": {"height_A": -1.21, "neighbours_A": {"Mo": [2.66, 2.69, 2.71, 2.73, 2.75, 2.75, 3.12, 3.15, 3.15, 3.23], "Ta": [2.75, 2.99, 3.14]}, "next_atom_beyond_those_A": 4.01, "Voronoi_volume_A3": 16.2}, "nearest_atom_to_that_site_now_A": 2.53, "Si_to_that_A": 2.53, "over_the_lowest_form_eV": {"r²SCAN": 0.0}}, {"form": "B", "Si": {"height_A": -1.18, "neighbours_A": {"Mo": [2.65, 2.74, 2.74, 2.76, 2.81, 2.97, 3.11, 3.2, 3.34], "Ta": [2.71, 2.84, 3.26]}, "next_atom_beyond_those_A": 3.64, "Voronoi_volume_A3": 18.0, "from_the_nearest_Mo_site_A": 0.07, "Bader_charge_e": -0.66}, "emptiest_Mo_site_before_it_was_emptied": {"height_A": -1.23, "neighbours_A": {"Mo": [2.67, 2.69, 2.69, 2.72, 2.74, 2.76, 3.13, 3.14, 3.19, 3.22], "Ta": [2.76, 3.04, 3.13]}, "next_atom_beyond_those_A": 3.89, "Voronoi_volume_A3": 16.3}, "nearest_atom_to_that_site_now_A": 2.51, "Si_to_that_A": 2.63, "over_the_lowest_form_eV": {"r²SCAN": 0.03}}, {"form": "C", "Si": {"height_A": -1.18, "neighbours_A": {"Mo": [2.62, 2.73, 2.74, 2.78, 2.8, 2.95, 3.13, 3.23, 3.25], "Ta": [2.71, 2.9, 3.1]}, "next_atom_beyond_those_A": 3.82, "Voronoi_volume_A3": 17.9, "from_the_nearest_Mo_site_A": 0.26, "Bader_charge_e": -0.65}, "emptiest_Mo_site_before_it_was_emptied": {"height_A": -1.18, "neighbours_A": {"Mo": [2.67, 2.71, 2.74, 2.74, 2.75, 2.77, 3.11, 3.12, 3.18, 3.19], "Ta": [2.73, 2.89, 3.21]}, "next_atom_beyond_those_A": 3.79, "Voronoi_volume_A3": 16.2}, "nearest_atom_to_that_site_now_A": 2.46, "Si_to_that_A": 2.46, "over_the_lowest_form_eV": {"r²SCAN": 0.08}}, {"form": "D", "Si": {"height_A": -1.17, "neighbours_A": {"Mo": [2.62, 2.71, 2.73, 2.84, 2.89, 2.96, 2.98, 3.21, 3.45], "Ta": [2.71, 2.9, 3.08]}, "next_atom_beyond_those_A": 3.92, "Voronoi_volume_A3": 18.1, "from_the_nearest_Mo_site_A": 0.3, "Bader_charge_e": -0.65}, "emptiest_Mo_site_before_it_was_emptied": {"height_A": -1.21, "neighbours_A": {"Mo": [2.69, 2.71, 2.73, 2.74, 2.75, 2.75, 3.13, 3.16, 3.19, 3.23], "Ta": [2.77, 2.93, 3.28]}, "next_atom_beyond_those_A": 3.66, "Voronoi_volume_A3": 16.5}, "nearest_atom_to_that_site_now_A": 2.4, "Si_to_that_A": 2.4, "over_the_lowest_form_eV": {"r²SCAN": 0.18}}, {"form": "E", "Si": {"height_A": -1.21, "neighbours_A": {"Mo": [2.64, 2.64, 2.64, 2.68, 2.76, 2.78, 3.02, 3.08, 3.32], "Ta": [2.75, 2.95, 3.05]}, "next_atom_beyond_those_A": 3.96, "Voronoi_volume_A3": 16.0, "from_the_nearest_Mo_site_A": 0.12, "Bader_charge_e": -0.74}, "emptiest_Mo_site_before_it_was_emptied": {"height_A": -3.46, "neighbours_A": {"Mo": [2.7, 2.7, 2.72, 2.72, 2.73, 2.74, 2.75, 2.77, 3.12, 3.13, 3.13, 3.14, 3.17, 3.17]}, "next_atom_beyond_those_A": 4.41, "Voronoi_volume_A3": 15.6}, "nearest_atom_to_that_site_now_A": 2.66, "Si_to_that_A": 3.19, "over_the_lowest_form_eV": {"r²SCAN": 0.23}}, {"form": "F", "Si": {"height_A": -1.21, "neighbours_A": {"Mo": [2.62, 2.69, 2.71, 2.77, 2.8, 3.02, 3.02, 3.08, 3.08], "Ta": [2.72, 2.87, 3.2]}, "next_atom_beyond_those_A": 3.87, "Voronoi_volume_A3": 17.2, "from_the_nearest_Mo_site_A": 0.07, "Bader_charge_e": -0.71}, "emptiest_Mo_site_before_it_was_emptied": {"height_A": -1.21, "neighbours_A": {"Mo": [2.69, 2.71, 2.73, 2.74, 2.75, 2.75, 3.13, 3.16, 3.19, 3.23], "Ta": [2.77, 2.93, 3.28]}, "next_atom_beyond_those_A": 3.66, "Voronoi_volume_A3": 16.5}, "nearest_atom_to_that_site_now_A": 2.4, "Si_to_that_A": 2.79, "over_the_lowest_form_eV": {"r²SCAN": 0.26}}, {"form": "G", "Si": {"height_A": -1.24, "neighbours_A": {"Mo": [2.64, 2.68, 2.68, 2.78, 2.81, 3.01, 3.11, 3.11, 3.28], "Ta": [2.77, 2.87, 3.22]}, "next_atom_beyond_those_A": 3.82, "Voronoi_volume_A3": 17.7, "from_the_nearest_Mo_site_A": 0.15, "Bader_charge_e": -0.68}, "emptiest_Mo_site_before_it_was_emptied": {"height_A": -1.18, "neighbours_A": {"Mo": [2.67, 2.71, 2.74, 2.74, 2.75, 2.77, 3.11, 3.12, 3.18, 3.19], "Ta": [2.73, 2.89, 3.21]}, "next_atom_beyond_those_A": 3.79, "Voronoi_volume_A3": 16.2}, "nearest_atom_to_that_site_now_A": 2.62, "Si_to_that_A": 2.64, "over_the_lowest_form_eV": {"r²SCAN": 0.28}}, {"form": "H", "Si": {"height_A": -1.18, "neighbours_A": {"Mo": [2.68, 2.73, 2.74, 2.74, 2.88, 2.94, 3.02, 3.05, 3.18], "Ta": [2.79, 2.79, 3.25]}, "next_atom_beyond_those_A": 3.59, "Voronoi_volume_A3": 17.6, "from_the_nearest_Mo_site_A": 0.12, "Bader_charge_e": -0.7}, "emptiest_Mo_site_before_it_was_emptied": {"height_A": -1.14, "neighbours_A": {"Mo": [2.73, 2.74, 2.74, 2.75, 2.78, 2.78, 3.08, 3.09, 3.17, 3.17], "Ta": [2.75, 2.78, 3.37, 3.4]}, "next_atom_beyond_those_A": 3.89, "Voronoi_volume_A3": 16.2}, "nearest_atom_to_that_site_now_A": 2.63, "Si_to_that_A": 2.67, "over_the_lowest_form_eV": {"r²SCAN": 0.73}}, {"form": "I", "Si": {"height_A": -1.17, "neighbours_A": {"Mo": [2.71, 2.73, 2.74, 2.75, 2.84, 2.95, 3.0, 3.11, 3.12], "Ta": [2.77, 2.78, 3.37, 3.47]}, "next_atom_beyond_those_A": 3.93, "Voronoi_volume_A3": 17.5, "from_the_nearest_Mo_site_A": 0.04, "Bader_charge_e": -0.69}, "emptiest_Mo_site_before_it_was_emptied": {"height_A": -1.14, "neighbours_A": {"Mo": [2.71, 2.72, 2.75, 2.75, 2.77, 2.78, 3.08, 3.09, 3.16, 3.18], "Ta": [2.77, 2.77, 3.33, 3.45]}, "next_atom_beyond_those_A": 3.88, "Voronoi_volume_A3": 16.2}, "nearest_atom_to_that_site_now_A": 2.63, "Si_to_that_A": 2.76, "over_the_lowest_form_eV": {"r²SCAN": 0.75}}, {"form": "J", "Si": {"height_A": -1.22, "neighbours_A": {"Mo": [2.66, 2.66, 2.7, 2.72, 2.76, 2.79, 2.98, 3.0, 3.13], "Ta": [2.76, 2.84, 3.28]}, "next_atom_beyond_those_A": 3.73, "Voronoi_volume_A3": 16.0, "from_the_nearest_Mo_site_A": 0.2, "Bader_charge_e": -0.77}, "emptiest_Mo_site_before_it_was_emptied": {"height_A": -1.15, "neighbours_A": {"Mo": [2.69, 2.72, 2.74, 2.75, 2.77, 2.78, 3.09, 3.14, 3.15, 3.19], "Ta": [2.72, 2.83, 3.26]}, "next_atom_beyond_those_A": 3.62, "Voronoi_volume_A3": 16.2}, "nearest_atom_to_that_site_now_A": 2.31, "Si_to_that_A": 3.06, "over_the_lowest_form_eV": {"r²SCAN": 0.79}}], "lowest_form_over_the_lowest_state_of_Si_here_eV": {"r²SCAN": 2.71, "PBEsol": 2.69, "RPBE": 2.48}, "main_hops": [{"hop": 1, "between_forms": ["F", "G"], "atoms_that_move_A": [["Si", 2.69]], "Si_at_the_top": {"height_A": -1.13, "neighbours_A": {"Mo": [2.55, 2.57, 2.66, 2.76], "Ta": [2.57, 3.0]}, "next_atom_beyond_those_A": 3.23, "Voronoi_volume_A3": 19.4, "Bader_charge_e": -0.53}, "top_over_its_two_ends_eV": {"r²SCAN": [0.76, 0.75]}, "top_over_the_lowest_form_eV": {"r²SCAN": 1.03}}, {"hop": 2, "between_forms": ["H", "I"], "atoms_that_move_A": [["Si", 2.66]], "Si_at_the_top": {"height_A": -1.08, "neighbours_A": {"Mo": [2.53, 2.56, 2.69, 2.69], "Ta": [2.69, 2.7]}, "next_atom_beyond_those_A": 3.34, "Voronoi_volume_A3": 19.3, "Bader_charge_e": -0.54}, "top_over_its_two_ends_eV": {"r²SCAN": [0.54, 0.52]}, "top_over_the_lowest_form_eV": {"r²SCAN": 1.27}}, {"hop": 3, "between_forms": ["one that isn't listed", "one that isn't listed"], "atoms_that_move_A": [["Mo", 2.56]], "Mo_at_the_top": {"height_A": -2.59, "neighbours_A": {"Mo": [2.63, 2.65, 2.66, 2.67, 2.81], "Si": [2.68]}, "next_atom_beyond_those_A": 3.11, "Voronoi_volume_A3": 18.6, "Bader_charge_e": 0.17}, "top_over_the_lowest_form_eV": {"r²SCAN": 1.37}}, {"hop": 4, "between_forms": ["one that isn't listed", "one that isn't listed"], "atoms_that_move_A": [["Mo", 2.61]], "Mo_at_the_top": {"height_A": -3.34, "neighbours_A": {"Mo": [2.56, 2.67, 2.68, 2.74, 2.75], "Si": [2.72]}, "next_atom_beyond_those_A": 3.13, "Voronoi_volume_A3": 19.2, "Bader_charge_e": 0.16}, "top_over_the_lowest_form_eV": {"r²SCAN": 1.39}}, {"hop": 5, "between_forms": ["one that isn't listed", "G"], "atoms_that_move_A": [["Mo", 2.7]], "Mo_at_the_top": {"height_A": -2.57, "neighbours_A": {"Mo": [2.62, 2.69, 2.69, 2.7, 2.81, 3.08, 3.19, 3.23], "Si": [2.63]}, "next_atom_beyond_those_A": 3.44, "Voronoi_volume_A3": 18.9, "Bader_charge_e": 0.15}, "top_over_the_lowest_form_eV": {"r²SCAN": 1.44}}, {"hop": 6, "between_forms": ["D", "E"], "atoms_that_move_A": [["Mo", 2.59]], "Mo_at_the_top": {"height_A": -2.6, "neighbours_A": {"Mo": [2.62, 2.66, 2.66, 2.66, 2.8], "Si": [2.66]}, "next_atom_beyond_those_A": 3.11, "Voronoi_volume_A3": 18.6, "Bader_charge_e": 0.17}, "top_over_its_two_ends_eV": {"r²SCAN": [1.28, 1.23]}, "top_over_the_lowest_form_eV": {"r²SCAN": 1.46}}, {"hop": 7, "between_forms": ["H", "one that isn't listed"], "atoms_that_move_A": [["Mo", 2.62]], "Mo_at_the_top": {"height_A": -1.17, "neighbours_A": {"Mo": [2.61, 2.69, 2.75, 3.02], "Si": [2.63], "Ta": [2.71, 2.86]}, "next_atom_beyond_those_A": 3.3, "Voronoi_volume_A3": 19.5, "Bader_charge_e": -0.02}, "top_over_the_lowest_form_eV": {"r²SCAN": 1.57}}, {"hop": 8, "between_forms": ["one that isn't listed", "one that isn't listed"], "atoms_that_move_A": [["Mo", 2.28]], "Mo_at_the_top": {"height_A": -1.11, "neighbours_A": {"Ta": [2.65, 2.93, 3.07], "Mo": [2.65, 2.68, 2.77, 3.23], "Si": [2.73]}, "next_atom_beyond_those_A": 3.33, "Voronoi_volume_A3": 19.9, "Bader_charge_e": 0.01}, "top_over_the_lowest_form_eV": {"r²SCAN": 1.59}}, {"hop": 9, "between_forms": ["J", "I"], "atoms_that_move_A": [["Mo", 2.63]], "Mo_at_the_top": {"height_A": -1.2, "neighbours_A": {"Mo": [2.58, 2.7, 2.77, 2.91, 3.22], "Si": [2.66], "Ta": [2.8, 2.84, 3.2]}, "next_atom_beyond_those_A": 3.53, "Voronoi_volume_A3": 19.3, "Bader_charge_e": -0.0}, "top_over_its_two_ends_eV": {"r²SCAN": [0.86, 0.9]}, "top_over_the_lowest_form_eV": {"r²SCAN": 1.65}}], "lowest_route_along_[-111]": {"hops_in_a_repeat": 27, "repeat_A": {"[-111]": 13.64, "[1-12]": 7.72}, "highest_hop": 9, "migration_barrier_eV": {"r²SCAN": 1.65, "PBEsol": 1.57, "RPBE": 1.45}}, "lowest_route_along_[1-12]": {"hops_in_a_repeat": 16, "repeat_A": {"[-111]": 0.0, "[1-12]": 7.72}, "highest_hop": 6, "migration_barrier_eV": {"r²SCAN": 1.46, "PBEsol": 1.3, "RPBE": 1.27}}}, {"defect": "Si as an interstitial, or on a site beside an interstitial Mo atom", "searched": {"PET-MAD": {"starts": 333, "forms": 112, "paths": 576}, "r²SCAN": {"forms": 24, "paths": 25, "further_tops_looked_at": 40}}, "forms": [{"form": "A", "Si": {"height_A": -0.49, "neighbours_A": {"Mo": [2.25, 2.28, 2.41, 2.43], "Ta": [2.4, 2.41]}, "next_atom_beyond_those_A": 2.91, "Voronoi_volume_A3": 12.3, "from_the_nearest_Mo_site_A": 1.7, "Bader_charge_e": -0.79}, "over_the_lowest_form_eV": {"r²SCAN": 0.0}}, {"form": "B", "Si": {"height_A": -0.48, "neighbours_A": {"Mo": [2.26, 2.27, 2.4, 2.45], "Ta": [2.39, 2.42]}, "next_atom_beyond_those_A": 2.91, "Voronoi_volume_A3": 12.3, "from_the_nearest_Mo_site_A": 1.66, "Bader_charge_e": -0.79}, "over_the_lowest_form_eV": {"r²SCAN": 0.05}}, {"form": "C", "Si": {"height_A": -0.55, "neighbours_A": {"Mo": [2.24, 2.3, 2.41, 2.44], "Ta": [2.39, 2.5]}, "next_atom_beyond_those_A": 2.83, "Voronoi_volume_A3": 12.5, "from_the_nearest_Mo_site_A": 1.33, "Bader_charge_e": -0.73}, "host_atoms_well_off_their_sites": 1, "over_the_lowest_form_eV": {"r²SCAN": 0.55}}, {"form": "D", "Si": {"height_A": -0.95, "neighbours_A": {"Mo": [2.27, 2.31, 2.42]}, "next_atom_beyond_those_A": 2.67, "Voronoi_volume_A3": 13.8, "from_the_nearest_Mo_site_A": 0.9, "Bader_charge_e": -0.35}, "Mo_atom_farthest_off_a_site": {"height_A": -1.09, "neighbours_A": {"Si": [2.27], "Mo": [2.36, 2.62, 2.64, 2.74, 2.79], "Ta": [2.77, 2.77]}, "next_atom_beyond_those_A": 3.32, "Voronoi_volume_A3": 14.7, "from_the_nearest_Mo_site_A": 1.38}, "Si_to_that_A": 2.27, "host_atoms_well_off_their_sites": 2, "over_the_lowest_form_eV": {"r²SCAN": 1.75}}, {"form": "E", "Si": {"height_A": -1.08, "neighbours_A": {"Mo": [2.3, 2.35, 2.43]}, "next_atom_beyond_those_A": 2.72, "Voronoi_volume_A3": 14.5, "from_the_nearest_Mo_site_A": 0.66, "Bader_charge_e": -0.42}, "Mo_atom_farthest_off_a_site": {"height_A": -0.97, "neighbours_A": {"Si": [2.3], "Mo": [2.3, 2.33, 2.62, 2.78], "Ta": [2.61, 2.78]}, "next_atom_beyond_those_A": 3.2, "Voronoi_volume_A3": 14.1, "from_the_nearest_Mo_site_A": 1.47}, "Si_to_that_A": 2.3, "host_atoms_well_off_their_sites": 2, "over_the_lowest_form_eV": {"r²SCAN": 1.82}}, {"form": "F", "Si": {"height_A": -1.11, "neighbours_A": {"Mo": [2.31, 2.37, 2.44]}, "next_atom_beyond_those_A": 2.69, "Voronoi_volume_A3": 14.7, "from_the_nearest_Mo_site_A": 0.51, "Bader_charge_e": -0.41}, "Mo_atom_farthest_off_a_site": {"height_A": -0.98, "neighbours_A": {"Si": [2.31], "Mo": [2.31, 2.32, 2.6, 2.73], "Ta": [2.58, 2.85]}, "next_atom_beyond_those_A": 3.22, "Voronoi_volume_A3": 14.0, "from_the_nearest_Mo_site_A": 1.59}, "Si_to_that_A": 2.31, "host_atoms_well_off_their_sites": 1, "over_the_lowest_form_eV": {"r²SCAN": 1.9}}, {"form": "G", "Si": {"height_A": -0.72, "neighbours_A": {"Mo": [2.28, 2.34, 2.57, 2.64, 2.78, 2.89], "Ta": [2.48, 2.62, 2.75]}, "next_atom_beyond_those_A": 3.38, "Voronoi_volume_A3": 13.5, "from_the_nearest_Mo_site_A": 0.9, "Bader_charge_e": -0.73}, "Mo_atom_farthest_off_a_site": {"height_A": -1.89, "neighbours_A": {"Si": [2.28], "Mo": [2.28, 2.29]}, "next_atom_beyond_those_A": 2.55, "Voronoi_volume_A3": 13.7, "from_the_nearest_Mo_site_A": 1.4}, "Si_to_that_A": 2.28, "host_atoms_well_off_their_sites": 1, "over_the_lowest_form_eV": {"r²SCAN": 2.06}}, {"form": "H", "Si": {"height_A": -0.62, "neighbours_A": {"Mo": [2.23, 2.32, 2.36, 2.45, 2.78], "Ta": [2.38, 2.59, 2.91]}, "next_atom_beyond_those_A": 3.36, "Voronoi_volume_A3": 12.7, "from_the_nearest_Mo_site_A": 1.12, "Bader_charge_e": -0.63}, "Mo_atom_farthest_off_a_site": {"height_A": -1.25, "neighbours_A": {"Si": [2.23], "Mo": [2.47, 2.47, 2.5, 2.54], "Ta": [2.68]}, "next_atom_beyond_those_A": 3.2, "Voronoi_volume_A3": 14.6, "from_the_nearest_Mo_site_A": 1.37}, "Si_to_that_A": 2.23, "host_atoms_well_off_their_sites": 1, "over_the_lowest_form_eV": {"r²SCAN": 2.3}}], "lowest_form_over_the_lowest_state_of_Si_here_eV": {"r²SCAN": 2.98, "PBEsol": 3.07, "RPBE": 2.77}, "main_hops": [{"hop": 1, "between_forms": ["F", "C"], "atoms_that_move_A": [["Mo", 2.23], ["Si", 1.09], ["Mo", 0.81]], "Si_at_the_top": {"height_A": -0.85, "neighbours_A": {"Mo": [2.27, 2.32, 2.68, 2.69, 2.71, 2.85], "Ta": [2.62, 2.63, 2.83]}, "next_atom_beyond_those_A": 3.23, "Voronoi_volume_A3": 14.0, "Bader_charge_e": -0.5}, "top_over_its_two_ends_eV": {"r²SCAN": [0.41, 1.76]}, "top_over_the_lowest_form_eV": {"r²SCAN": 2.31}}, {"hop": 2, "between_forms": ["E", "G"], "atoms_that_move_A": [["Mo", 1.67]], "Mo_at_the_top": {"height_A": -1.52, "neighbours_A": {"Mo": [2.24, 2.47, 2.6, 2.63], "Si": [2.25], "Ta": [2.76]}, "next_atom_beyond_those_A": 2.96, "Voronoi_volume_A3": 14.5, "Bader_charge_e": -0.48}, "top_over_its_two_ends_eV": {"r²SCAN": [0.59, 0.35]}, "top_over_the_lowest_form_eV": {"r²SCAN": 2.41}}, {"hop": 3, "between_forms": ["H", "D"], "atoms_that_move_A": [["Si", 2.01], ["Mo", 1.91], ["Mo", 1.75], ["Mo", 1.64], ["Mo", 0.88], ["Mo", 0.83]], "Si_at_the_top": {"height_A": -0.39, "neighbours_A": {"Mo": [2.19, 2.27, 2.29], "Ta": [2.29, 2.44, 2.64]}, "next_atom_beyond_those_A": 3.14, "Voronoi_volume_A3": 12.7, "Bader_charge_e": -0.51}, "top_over_its_two_ends_eV": {"r²SCAN": [0.55, 1.1]}, "top_over_the_lowest_form_eV": {"r²SCAN": 2.85}}], "lowest_route_along_[-111]": {"hops_in_a_repeat": 6, "repeat_A": {"[-111]": 13.64, "[1-12]": 0.0}, "highest_hop": 3, "migration_barrier_eV": {"r²SCAN": 2.85, "PBEsol": 2.8, "RPBE": 2.67}}, "lowest_route_along_[1-12]": {"hops_in_a_repeat": 9, "repeat_A": {"[-111]": 0.0, "[1-12]": 7.72}, "highest_hop": 2, "migration_barrier_eV": {"r²SCAN": 2.41, "PBEsol": 2.35, "RPBE": 2.29}}}], "result": {"in the perfect crystal": {"carried_in_r²SCAN_by": "Si in place of Mo, with one Mo vacancy", "activation_energy_eV": {"r²SCAN": 4.24, "PBEsol": 4.08, "RPBE": 3.79}}, "along [-111]": {"carried_in_r²SCAN_by": "Si in place of Mo, with one Mo vacancy", "activation_energy_eV": {"r²SCAN": 4.36, "PBEsol": 4.26, "RPBE": 3.93}}, "along [1-12]": {"carried_in_r²SCAN_by": "Si in place of Mo, with one Mo vacancy", "activation_energy_eV": {"r²SCAN": 4.17, "PBEsol": 4.0, "RPBE": 3.75}}, "segregation_energy_eV_negative_if_bound": {"r²SCAN": -0.39, "PBEsol": -0.35, "RPBE": -0.36}, "easiest_top_over_the_lowest_state_in_the_perfect_crystal_eV": {"r²SCAN": 3.78, "PBEsol": 3.64, "RPBE": 3.39}, "easiest_direction_less_the_perfect_crystal_eV": {"r²SCAN": -0.07, "PBEsol": -0.08, "RPBE": -0.04}, "agreement": "In r²SCAN and PBEsol the activation energy is lower along the interface. In RPBE the difference is within 0.05 eV of zero. They span 0.04 eV, or 50% of the largest.", "with_the_segregation_energy_counted": {"about": "That difference plus the segregation energy is the change in the activation energy of the flux of Si, while it's dilute and in equilibrium with the perfect crystal. A strongly bound one soon fills its sites, and then gains less.", "easiest_direction_less_the_perfect_crystal_eV": {"r²SCAN": -0.46, "PBEsol": -0.43, "RPBE": -0.4}, "agreement": "The methods agree on the sign. In r²SCAN, PBEsol and RPBE that flux has a lower activation energy along the interface. They span 0.06 eV, or 13% of the largest."}, "log10_rates": {"about": "The common logarithm of (kT/h) exp(−E/kT), per second, with that activation energy as E. The prefactor is assumed, and entropies and correlation are left out, so it may be off by a few powers of ten.", "at_100_C": {"easiest direction": {"r²SCAN": -43.4, "PBEsol": -41.1, "RPBE": -37.8, "spread": 5.6}, "perfect crystal": {"r²SCAN": -44.4, "PBEsol": -42.2, "RPBE": -38.3, "spread": 6.1}}, "at_400_C": {"easiest direction": {"r²SCAN": -18.1, "PBEsol": -16.8, "RPBE": -14.9, "spread": 3.2}, "perfect crystal": {"r²SCAN": -18.6, "PBEsol": -17.4, "RPBE": -15.2, "spread": 3.4}}}}, "structures": {"of": "Si in place of Mo, with one Mo vacancy, at the interface, relaxed in r²SCAN", "cell_A": [[0.0, 7.7175, 0.0], [-13.6428, 0.0, 0.0], [-0.8689, -1.413, 24.5561]], "interface_at_z_A": 12.28, "symbols": "N N N N N N N N N N N N N N Ta Ta Ta Ta Ta Ta Ta Ta Ta Ta Ta Ta Ta Ta Mo Mo Mo Mo Mo Mo Mo Mo Mo Mo Mo Mo Mo Mo Mo Ta Ta Ta Ta Ta Ta Ta Ta Ta Ta Ta Ta Ta Ta N N N N N N N N N N N N N N Ta Ta Ta Ta Ta Ta Ta Ta Ta Ta Ta Ta Ta Ta N N N N N N N N N N N N N N Ta Ta Ta Ta Ta Ta Ta Ta Ta Ta Ta Ta Ta Ta Mo Mo Mo Mo Mo Mo Mo Mo Mo Mo Mo Mo Mo Mo Mo Mo Mo Mo Mo Mo Mo Mo Mo Mo Mo Mo Mo Mo Mo Mo Mo Mo Mo Mo Mo Mo Mo Mo Mo Mo Mo Mo Mo Mo Mo Mo Mo Mo Mo Mo Mo Mo Mo Mo Mo Mo Mo Mo Mo Mo Mo Mo Mo Mo Mo Mo Mo Mo Mo Mo Mo Mo Mo Si", "lowest_form_A": [[12.66, -4.96, 20.65], [9.75, -4.38, 20.65], [6.84, -3.89, 20.66], [3.92, -3.42, 20.68], [0.98, -2.83, 20.67], [11.69, -2.18, 20.65], [8.79, -1.64, 20.65], [5.87, -8.88, 20.66], [2.94, -8.38, 20.68], [0.0, -7.75, 20.65], [10.72, -7.13, 20.65], [7.82, -6.62, 20.65], [4.9, -6.15, 20.67], [1.96, -5.61, 20.68], [12.35, -6.58, 22.11], [9.42, -5.96, 22.14], [6.52, -5.57, 22.13], [3.61, -5.16, 22.14], [0.66, -4.51, 22.12], [11.37, -3.78, 22.12], [8.45, -3.24, 22.14], [5.56, -2.87, 22.14], [2.63, -2.4, 22.14], [-0.32, -1.69, 22.12], [10.4, -8.71, 22.13], [7.48, -8.26, 22.13], [4.59, -7.88, 22.14], [1.64, -7.33, 22.13], [1.03, -1.68, 24.53], [0.11, -6.86, 24.51], [-0.8, -4.3, 24.51], [3.75, -1.59, 24.49], [2.85, -6.74, 24.52], [1.95, -4.21, 24.54], [6.5, -1.71, 24.45], [5.58, -6.8, 24.46], [4.66, -4.19, 24.46], [9.23, -1.82, 24.5], [8.32, -6.94, 24.47], [7.41, -4.33, 24.46], [11.92, -1.76, 24.55], [11.88, -5.52, 0.0], [10.12, -4.39, 24.54], [12.35, -6.61, 13.47], [9.42, -5.94, 13.45], [6.51, -5.52, 13.45], [3.6, -5.12, 13.44], [0.69, -4.55, 13.42], [11.37, -3.8, 13.46], [8.44, -3.21, 13.45], [5.54, -2.84, 13.44], [2.6, -2.38, 13.42], [-0.29, -1.73, 13.43], [10.4, -1.0, 13.45], [7.47, -8.22, 13.45], [4.58, -7.85, 13.44], [1.65, -7.32, 13.45], [12.68, -4.97, 14.92], [9.76, -4.37, 14.93], [6.84, -3.87, 14.93], [3.91, -3.39, 14.91], [0.98, -2.84, 14.91], [11.7, -2.19, 14.92], [8.78, -1.62, 14.93], [5.86, -1.15, 14.93], [2.94, -8.38, 14.91], [0.0, -7.76, 14.91], [10.72, -7.13, 14.93], [7.81, -6.6, 14.93], [4.89, -6.13, 14.92], [1.96, -5.63, 14.9], [12.35, -6.63, 16.34], [9.43, -6.06, 16.35], [6.51, -5.54, 16.35], [3.58, -5.03, 16.34], [0.66, -4.46, 16.33], [11.38, -3.86, 16.34], [8.46, -3.31, 16.35], [5.53, -2.8, 16.34], [2.61, -2.28, 16.34], [-0.31, -1.69, 16.34], [10.4, -1.1, 16.34], [7.48, -8.28, 16.35], [4.56, -7.78, 16.34], [1.64, -7.24, 16.34], [12.68, -4.98, 17.79], [9.76, -4.41, 17.79], [6.83, -3.89, 17.79], [3.91, -3.37, 17.79], [0.98, -2.81, 17.78], [11.71, -2.21, 17.79], [8.78, -1.66, 17.79], [5.86, -1.15, 17.79], [2.94, -8.34, 17.79], [0.01, -7.76, 17.79], [10.73, -7.17, 17.79], [7.81, -6.63, 17.79], [4.88, -6.12, 17.79], [1.96, -5.58, 17.79], [12.35, -6.63, 19.23], [9.43, -6.06, 19.23], [6.51, -5.55, 19.24], [3.58, -5.04, 19.24], [0.66, -4.46, 19.23], [11.38, -3.86, 19.23], [8.46, -3.31, 19.24], [5.53, -2.81, 19.24], [2.61, -2.28, 19.24], [-0.32, -1.69, 19.23], [10.4, -8.82, 19.23], [7.48, -8.29, 19.24], [4.56, -7.79, 19.24], [1.64, -7.23, 19.24], [0.99, -1.58, 2.22], [0.08, -6.74, 2.22], [12.82, -4.18, 2.21], [3.72, -1.56, 2.18], [2.8, -6.71, 2.19], [1.89, -4.14, 2.21], [6.44, -1.57, 2.15], [5.54, -6.71, 2.16], [4.63, -4.13, 2.17], [9.16, -1.6, 2.16], [8.26, -6.74, 2.14], [7.35, -4.16, 2.14], [11.9, -1.61, 2.19], [10.98, -6.76, 2.18], [10.07, -4.18, 2.17], [0.08, -2.88, 4.42], [12.8, -0.31, 4.42], [11.89, -5.46, 4.42], [2.81, -2.87, 4.43], [1.91, -0.3, 4.43], [1.0, -5.45, 4.43], [5.53, -2.86, 4.41], [4.62, -0.29, 4.42], [3.72, -5.43, 4.42], [8.25, -2.88, 4.4], [7.34, -0.3, 4.4], [6.43, -5.44, 4.4], [10.98, -2.89, 4.41], [10.07, -0.32, 4.4], [9.16, -5.46, 4.4], [12.81, -4.17, 6.63], [11.9, -1.6, 6.64], [10.99, -6.74, 6.65], [1.9, -4.16, 6.66], [0.99, -1.59, 6.64], [0.09, -6.74, 6.65], [4.61, -4.15, 6.68], [3.7, -1.6, 6.69], [2.81, -6.73, 6.67], [7.34, -4.17, 6.66], [6.43, -1.59, 6.66], [5.51, -6.73, 6.67], [10.07, -4.17, 6.64], [9.16, -1.6, 6.64], [8.25, -6.75, 6.65], [11.92, -5.48, 8.83], [11.0, -2.92, 8.84], [10.08, -8.06, 8.86], [0.97, -5.43, 8.88], [0.08, -2.88, 8.85], [12.83, -8.06, 8.85], [3.69, -5.4, 8.94], [2.75, -2.84, 8.96], [1.9, -7.99, 8.89], [6.44, -5.46, 8.91], [5.52, -2.87, 8.92], [4.63, -7.99, 8.91], [9.17, -5.48, 8.87], [8.25, -2.9, 8.88], [7.35, -8.05, 8.89], [10.99, -6.81, 11.02], [10.11, -4.28, 11.03], [9.19, -1.72, 11.06], [0.08, -6.75, 11.07], [12.87, -4.18, 11.11], [11.94, -1.63, 11.07], [2.78, -6.56, 11.1], [5.53, -6.71, 11.14], [4.59, -4.1, 11.13], [3.71, -1.48, 11.12], [8.28, -6.85, 11.1], [7.36, -4.24, 11.12], [6.46, -1.62, 11.13], [1.07, -1.66, 11.1]], "top_of_the_easiest_route_A": [[12.66, -4.96, 20.65], [9.75, -4.38, 20.65], [6.84, -3.89, 20.66], [3.92, -3.42, 20.68], [0.98, -2.83, 20.67], [11.69, -2.18, 20.65], [8.79, -1.64, 20.65], [5.87, -8.88, 20.66], [2.94, -8.38, 20.68], [0.0, -7.75, 20.65], [10.72, -7.13, 20.65], [7.82, -6.62, 20.65], [4.9, -6.15, 20.67], [1.96, -5.61, 20.68], [12.35, -6.58, 22.11], [9.42, -5.96, 22.14], [6.52, -5.57, 22.13], [3.61, -5.16, 22.14], [0.66, -4.51, 22.12], [11.37, -3.78, 22.12], [8.45, -3.24, 22.14], [5.56, -2.87, 22.14], [2.63, -2.4, 22.14], [-0.32, -1.69, 22.12], [10.4, -8.71, 22.13], [7.48, -8.26, 22.13], [4.59, -7.88, 22.14], [1.64, -7.33, 22.13], [1.03, -1.68, 24.53], [0.11, -6.86, 24.51], [-0.8, -4.3, 24.51], [3.75, -1.59, 24.49], [2.85, -6.74, 24.52], [1.95, -4.21, 24.54], [6.5, -1.71, 24.45], [5.58, -6.8, 24.46], [4.66, -4.19, 24.46], [9.23, -1.82, 24.5], [8.32, -6.94, 24.47], [7.41, -4.33, 24.46], [11.92, -1.76, 24.55], [11.88, -5.52, 0.0], [10.12, -4.39, 24.54], [12.38, -6.69, 13.39], [9.43, -5.99, 13.45], [6.5, -5.52, 13.45], [3.6, -5.16, 13.44], [0.66, -4.61, 13.47], [11.38, -3.86, 13.45], [8.45, -3.22, 13.45], [5.54, -2.83, 13.45], [2.62, -2.41, 13.42], [-0.29, -1.8, 13.44], [10.42, -1.06, 13.45], [7.48, -8.22, 13.45], [4.57, -7.85, 13.45], [1.64, -7.37, 13.44], [12.67, -5.02, 14.91], [9.76, -4.4, 14.93], [6.84, -3.88, 14.93], [3.91, -3.41, 14.91], [1.0, -2.88, 14.92], [11.71, -2.23, 14.92], [8.79, -1.64, 14.93], [5.87, -1.15, 14.93], [2.94, -8.38, 14.9], [0.01, -7.82, 14.92], [10.74, -7.16, 14.91], [7.82, -6.62, 14.93], [4.89, -6.14, 14.92], [1.98, -5.64, 14.91], [12.36, -6.66, 16.32], [9.44, -6.08, 16.34], [6.51, -5.55, 16.35], [3.59, -5.05, 16.34], [0.66, -4.49, 16.34], [11.38, -3.89, 16.34], [8.46, -3.32, 16.34], [5.54, -2.81, 16.34], [2.61, -2.3, 16.34], [-0.31, -1.72, 16.34], [10.41, -1.12, 16.34], [7.49, -8.3, 16.35], [4.56, -7.79, 16.34], [1.64, -7.26, 16.34], [12.68, -5.0, 17.78], [9.76, -4.42, 17.79], [6.84, -3.9, 17.79], [3.91, -3.38, 17.79], [0.99, -2.82, 17.79], [11.71, -2.23, 17.78], [8.78, -1.67, 17.79], [5.86, -1.16, 17.79], [2.94, -8.35, 17.79], [0.01, -7.77, 17.78], [10.73, -7.18, 17.78], [7.81, -6.64, 17.79], [4.89, -6.13, 17.79], [1.96, -5.59, 17.79], [12.35, -6.64, 19.23], [9.43, -6.07, 19.23], [6.51, -5.56, 19.24], [3.58, -5.04, 19.24], [0.66, -4.47, 19.23], [11.38, -3.87, 19.23], [8.46, -3.32, 19.23], [5.54, -2.82, 19.24], [2.61, -2.29, 19.24], [-0.32, -1.7, 19.23], [10.4, -8.82, 19.23], [7.48, -8.29, 19.24], [4.56, -7.79, 19.24], [1.64, -7.24, 19.24], [0.98, -1.56, 2.23], [0.08, -6.72, 2.23], [12.82, -4.16, 2.22], [3.72, -1.54, 2.18], [2.8, -6.69, 2.2], [1.89, -4.12, 2.21], [6.44, -1.56, 2.15], [5.54, -6.69, 2.15], [4.63, -4.12, 2.17], [9.17, -1.59, 2.16], [8.26, -6.72, 2.15], [7.35, -4.14, 2.14], [11.9, -1.59, 2.2], [10.99, -6.74, 2.19], [10.07, -4.16, 2.17], [0.08, -2.83, 4.43], [12.81, -0.26, 4.44], [11.89, -5.41, 4.42], [2.8, -2.82, 4.44], [1.9, -0.26, 4.43], [0.99, -5.41, 4.43], [5.54, -2.83, 4.4], [4.63, -0.25, 4.41], [3.72, -5.4, 4.42], [8.25, -2.84, 4.39], [7.35, -0.26, 4.4], [6.44, -5.4, 4.4], [10.99, -2.84, 4.42], [10.08, -0.28, 4.41], [9.17, -5.42, 4.4], [12.83, -4.09, 6.63], [11.91, -1.52, 6.68], [11.01, -6.7, 6.67], [1.9, -4.09, 6.66], [0.96, -1.51, 6.7], [0.08, -6.67, 6.67], [4.61, -4.1, 6.68], [3.72, -1.53, 6.66], [2.82, -6.66, 6.65], [7.35, -4.13, 6.65], [6.44, -1.54, 6.66], [5.53, -6.68, 6.66], [10.06, -4.1, 6.63], [9.17, -1.55, 6.65], [8.26, -6.7, 6.64], [11.86, -5.37, 8.77], [11.03, -2.85, 8.86], [10.09, -8.03, 8.87], [1.0, -5.31, 8.85], [0.06, -2.76, 8.9], [13.12, -7.52, 9.68], [3.71, -5.36, 8.91], [2.78, -2.76, 8.92], [1.94, -7.91, 8.87], [6.43, -5.41, 8.9], [5.54, -2.82, 8.91], [4.63, -7.94, 8.9], [9.16, -5.43, 8.87], [8.25, -2.86, 8.88], [7.35, -7.99, 8.89], [10.94, -6.82, 11.02], [10.07, -4.24, 11.02], [9.17, -1.69, 11.06], [12.86, -4.5, 11.06], [11.95, -1.71, 11.11], [2.64, -6.54, 11.09], [1.86, -3.93, 11.1], [5.51, -6.68, 11.14], [4.59, -4.07, 11.14], [3.72, -1.43, 11.12], [8.26, -6.82, 11.09], [7.37, -4.22, 11.12], [6.45, -1.6, 11.13], [1.09, -1.35, 11.12]]}, "notes_on_the_results": {"doubts": ["For Si as an interstitial, or on a site beside an interstitial Mo atom, at the interface: its highest hop along [-111] moves 6 atoms at once, by 9.0 Å in all, in a cell only 7.7 Å wide, so its barrier may depend on that width."]}, "run_times": ["search for forms and paths on the learned potential PET-MAD, 29 runs (127 to 189 atoms): 3 to 3,195 s each on 8 vCPUs (AMD EPYC, Intel Xeon).", "search for forms and paths on the learned potential PET-MAD, 2 runs (187 to 189 atoms): 3,440 to 9,801 s each on 16 vCPUs (AMD EPYC).", "force constants on the learned potential PET-MAD, from which DFT's optimiser starts, 44 runs (187 to 189 atoms): 44 to 372 s each on 8 vCPUs (AMD EPYC, Intel Xeon).", "r²SCAN relaxations of forms, paths and saddles in the DFT code, 50 runs (187 to 189 atoms): 21 to 278 s each on one H100.", "r²SCAN single point, with a search for lower electronic states, in the DFT code, 38 runs (127 to 189 atoms): 34 to 87 s each on one H100.", "PBEsol stresses of the perfect crystal, for its lattice, in the DFT code (1 atoms): 5 s on 16 vCPUs (AMD EPYC).", "PBEsol single point, with a search for lower electronic states, in the DFT code, 15 runs (127 to 189 atoms): 31 to 48 s each on one H100.", "RPBE stresses of the perfect crystal, for its lattice, in the DFT code (1 atoms): 4 s on 16 vCPUs (AMD EPYC).", "RPBE single point, with a search for lower electronic states, in the DFT code, 15 runs (127 to 189 atoms): 19 to 40 s each on one H100.", "r²SCAN single point, with a search for lower electronic states, in the DFT code (188 atoms): 62 s on one H200.", "PBEsol single point, with a search for lower electronic states, in the DFT code (188 atoms): 27 s on one H200.", "RPBE single point, with a search for lower electronic states, in the DFT code (188 atoms): 40 s on one H200.", "r²SCAN relaxations of forms, paths and saddles in the DFT code, 5 runs (127 to 128 atoms): 593 to 1,480 s each on 8 vCPUs (AMD EPYC, Intel Xeon).", "r²SCAN single point, with a search for lower electronic states, in the DFT code (128 atoms): 387 s on 16 vCPUs (AMD EPYC).", "PBEsol single point, with a search for lower electronic states, in the DFT code (128 atoms): 217 s on 16 vCPUs (AMD EPYC).", "RPBE single point, with a search for lower electronic states, in the DFT code (128 atoms): 160 s on 16 vCPUs (AMD EPYC)."]}